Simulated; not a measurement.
{"property": "local vibrational modes of a defect", "host": "wurtzite GaN", "formula": "GaN", "defect": "B on a site of Ga paired with a vacancy of Ga", "symbol": "B_Ga–v_Ga", "charge": "-2", "space_group_of_the_host": "P6_3mc", "series": ["Local modes of B on a site of Ga paired with another defect, in wurtzite GaN", "Local modes of B_Ga–v_Ga in wurtzite GaN, by charge", "Local modes of B_Ga–v_Ga(-2) across hosts"], "method": "Every value is calculated by DFT, and not measured, in the plane-wave PAW program VASP 6.6.1, and is in the meta-GGA r²SCAN unless it's under another method's name. The cell has 72 sites, on the lattice of r²SCAN in our DFT code, with one mean-value k-point, a cutoff of 500 eV and the PAW files B_GW, Ga_d_GW and N_GW_new. Its charge has a uniform background, and its forces no correction for that. Each run began with a rough one in PBEsol, from neutral atoms, whose mismatch in charge can set off a BRMIX warning there. The form and spin that it starts from were the lowest at this charge in HSE06, in a search of many sites, shapes and spins in our DFT code, on an earlier build, in which this charge is stable for some Fermi levels. That leaves out states whose carrier spreads into the host's bands. Such a search misses a lower form in about 4% of cases. r²SCAN relaxed that start, and moved the light atom (B#1) by ±0.02 Å along three axes. The other force constants began as the perfect supercell's in r²SCAN, with guessed springs for new bonds. Those that a local mode needs were then calculated, by further moves along it, until at least 95% of it lay along calculated moves. That analysis is by our own code. To compare methods, the screened hybrid HSE06 and the GGAs PBEsol and RPBE were each set to relax the defect in that cell, and to move it there along the highest of those modes, up to three (only the highest of a degenerate set), allowing for a small change in their shape. All keep that one lattice. Each method's own would change its values. There is no dispersion term, spin–orbit coupling, temperature or zero-point expansion of the lattice.", "lab_check": "For modes of heavier atoms, r²SCAN passed a check against 45 measured lines in semiconductors, with none in an oxide. It found no mode for one. Its harmonic values of the rest were 2.0% off on average and 9% at worst, and its changes between defects in one host were 8% off, with the right sign in 269 of the 270 that were over 3%. HSE06 was about 2% off, and PBEsol and RPBE 3 to 4% too low. Over both H and heavier atoms, 45 isotope shifts were 4.6% off. Most of the measured lines were read in abstracts, reviews and tables, and no mode in a gap of the host's bands was among them.", "known_error": "In 95 defects in oxides, nitrides and other crystals with wide gaps, a cell of about twice this size changed local modes by 0.5% on average and 2.6% at most, but for one that relaxed otherwise. A 2×2×2 k-mesh changed those of about 120 defects by 0.2% on average and 3% at most. Harder PAW files at 950 eV changed 115 defects' modes by 0.5% on average and 7% at most. Moving every atom changed three defects' by at most 0.2%. A mode near a band's edge can count as local in one cell and not in another, and one can be missed if it's weakly localised, above all in a gap, or if it lies mostly on a displaced neighbour. Under 1,000 cm⁻¹ HSE06's values, which come from its forces, are now and then rough. ", "definitions": "A local mode here lies outside the perfect crystal's phonon bands (over 1% above their top, or in a gap and 2.5% clear of them), and has at least 30% of its kinetic energy on the light atoms and their neighbours. The defect's other atoms may have modes of their own, which are given apart, and only where they were calculated and lie over 2% above the bands. The point group is that of the atoms within about 3 Å of the defect, to 0.05 Å. Modes that it makes degenerate are given as one, at their mean, since the cell's shape and its k-points can split them, and can lower the point group too. Wavenumbers are harmonic unless they're called anharmonic, and are for each element's commonest isotope. Whether a mode shows in infrared absorption or Raman scattering isn't calculated. A light atom's force constants and own wavenumbers are with every other atom held, along its three principal axes, and aren't lines of a spectrum. Its quartiles are those of the wavenumbers among which its kinetic energy along that axis is shared once all atoms move. Inside the host's bands these are rough, since they rest mostly on the perfect crystal's force constants, and are no sharp lines. A small v is a vacancy.", "notes": ["The calculated moves show that the defect has a further mode above the host's bands. It has no value here, as it lies mostly on other atoms, or wasn't calculated in full.", "PBEsol has no values, as by our test it relaxed to another structure, or put the unpaired electrons elsewhere.", "RPBE has no values, as by our test it relaxed to another structure, or put the unpaired electrons elsewhere."], "structure_in_r²SCAN": {"shape": "One B lies on a 4-fold site of Ga, with 4 N at 1.59 to 1.67 Å. A 4-fold site of Ga is empty, 3.25 Å from the B.", "point_group": "C1", "atoms_Å": {"B#1": "0.000 0.000 0.000", "N#2": "-0.188 1.452 -0.620", "N#3": "1.363 -0.738 -0.552", "N#4": "-1.358 -0.771 -0.559", "N#5": "0.015 0.041 1.669", "Ga#6": "-1.514 -2.686 0.002"}, "largest_force_left_eV/Å": 0.009}, "electrons_in_r²SCAN": {"net_spin_μB": 1, "moments_in_the_atoms'_spheres_μB": {"N#2": 0.58, "N#4": 0.06}, "least_gap_within_one_spin_at_the_k_point_eV": 0.47, "energies_of_other_net_spins_above_it_unrelaxed_eV": {"3 μB": 2.77}}, "top_of_the_host's_phonon_bands_in_r²SCAN": "742 cm⁻¹, from the force constants of a perfect cell of 156 sites. Those lack the long-range field of the longest longitudinal optical waves, which may lie higher, or in a gap. Without that field a gap among the optical bands can also close, and a mode in it then isn't listed.", "local_modes": [{"r²SCAN_wavenumber_cm⁻¹": 806, "degeneracy": 1, "lies": "9% above the host's phonon bands", "shares_of_its_kinetic_energy": {"B#1": 0.48, "N#2": 0.18, "N#4": 0.06, "N#5": 0.05, "N#3": 0.04}, "moves_for_a_longest_of_1": {"B#1": "0.26 -0.88 0.39", "N#2": "-0.13 0.49 -0.22", "N#3": "0.12 0.12 -0.20", "N#4": "-0.23 0.14 -0.17", "N#5": "-0.09 0.25 0.13"}, "changes_of_bonds_with_those_moves": {"B#1–N#2": 1.53, "B#1–N#3": -0.36, "B#1–N#4": 0.12, "B#1–N#5": -0.24}, "direction_of_B#1's_move": "67° from the c axis", "isotopes_in_r²SCAN": [{"change": "¹⁰B in place of ¹¹B at B#1", "wavenumber_cm⁻¹": 827, "shift_cm⁻¹": 20.7}, {"change": "¹⁵N in place of ¹⁴N at N#2", "wavenumber_cm⁻¹": 802, "shift_cm⁻¹": -4.5}], "by_method_cm⁻¹": {"r²SCAN": 806, "HSE06": 825}, "methods'_range_as_%_of_their_mean": 2.3}, {"r²SCAN_wavenumber_cm⁻¹": 480, "degeneracy": 1, "lies": "in the gap between the host's phonon bands, from 342 to 538 cm⁻¹", "shares_of_its_kinetic_energy": {"N#3": 0.26, "N#2": 0.2, "B#1": 0.14, "N#4": 0.13, "N#5": 0.12}, "moves_for_a_longest_of_1": {"B#1": "-0.63 -0.49 -0.15", "N#2": "0.72 0.16 0.47", "N#3": "-0.79 -0.58 -0.20", "N#4": "-0.67 0.00 -0.22", "N#5": "-0.41 -0.55 -0.07", "Ga#6": "0.04 0.04 0.01"}, "changes_of_bonds_with_those_moves": {"B#1–N#2": 0.2, "B#1–N#4": -0.17}, "isotopes_in_r²SCAN": [{"change": "¹⁰B in place of ¹¹B at B#1", "wavenumber_cm⁻¹": 483, "shift_cm⁻¹": 2.8}], "by_method_cm⁻¹": {"r²SCAN": 480, "HSE06": 478}, "methods'_range_as_%_of_their_mean": 0.4}, {"r²SCAN_wavenumber_cm⁻¹": 450, "degeneracy": 1, "lies": "in the gap between the host's phonon bands, from 342 to 538 cm⁻¹", "shares_of_its_kinetic_energy": {"B#1": 0.21, "N#3": 0.18, "N#5": 0.18, "N#4": 0.12, "N#2": 0.11}, "moves_for_a_longest_of_1": {"B#1": "-0.58 0.56 0.58", "N#2": "-0.44 0.36 0.28", "N#3": "-0.55 0.39 0.47", "N#4": "-0.40 0.31 0.42", "N#5": "-0.34 0.47 0.58"}, "changes_of_bonds_with_those_moves": {"B#1–N#3": 0.15}, "direction_of_B#1's_move": "54° from the c axis", "isotopes_in_r²SCAN": [{"change": "¹⁰B in place of ¹¹B at B#1", "wavenumber_cm⁻¹": 454, "shift_cm⁻¹": 4.2}], "by_method_cm⁻¹": {"r²SCAN": 450, "HSE06": 442}, "methods'_range_as_%_of_their_mean": 1.8}, {"r²SCAN_wavenumber_cm⁻¹": 445, "degeneracy": 1, "lies": "in the gap between the host's phonon bands, from 342 to 538 cm⁻¹", "shares_of_its_kinetic_energy": {"B#1": 0.23, "N#2": 0.22, "N#5": 0.14, "N#3": 0.11, "N#4": 0.1}, "moves_for_a_longest_of_1": {"B#1": "-0.27 0.57 -0.78", "N#2": "-0.12 0.60 -0.61", "N#3": "-0.23 0.32 -0.47", "N#4": "-0.23 0.30 -0.46", "N#5": "-0.17 0.32 -0.58", "Ga#6": "0.00 -0.07 0.03"}, "changes_of_bonds_with_those_moves": {"B#1–N#5": 0.19}, "direction_of_B#1's_move": "39° from the c axis", "isotopes_in_r²SCAN": [{"change": "¹⁰B in place of ¹¹B at B#1", "wavenumber_cm⁻¹": 449, "shift_cm⁻¹": 4.5}]}, {"r²SCAN_wavenumber_cm⁻¹": 361, "degeneracy": 1, "lies": "in the gap between the host's phonon bands, from 342 to 538 cm⁻¹", "motion": "It's mostly a motion of other atoms, with under a tenth of its kinetic energy on B#1.", "shares_of_its_kinetic_energy": {"N#2": 0.53, "B#1": 0.1, "Ga#6": 0.07, "N#4": 0.07}, "moves_for_a_longest_of_1": {"B#1": "0.34 0.33 0.10", "N#2": "0.80 0.54 0.28", "N#3": "0.15 0.05 0.04", "N#4": "0.18 0.31 0.01", "N#5": "0.09 0.08 0.10", "Ga#6": "-0.02 -0.16 0.03"}, "changes_of_bonds_with_those_moves": {"B#1–N#4": 0.17}, "isotopes_in_r²SCAN": [{"change": "¹⁰B in place of ¹¹B at B#1", "wavenumber_cm⁻¹": 362, "shift_cm⁻¹": 1.6}, {"change": "¹⁵N in place of ¹⁴N at N#2", "wavenumber_cm⁻¹": 354, "shift_cm⁻¹": -6.6}]}], "light_atoms_in_r²SCAN": [{"atom": "B#1", "neighbours_Å": {"N#2": 1.59, "N#3": 1.645, "N#4": 1.659, "N#5": 1.67}, "principal_axes": [{"axis": "0.23 -0.92 0.32", "force_constant_eV/Å²": 19.1, "own_wavenumber_cm⁻¹": 687, "quartiles_cm⁻¹": [450, 780, 810]}, {"axis": "-0.66 0.09 0.74", "force_constant_eV/Å²": 16.0, "own_wavenumber_cm⁻¹": 629, "quartiles_cm⁻¹": [480, 630, 760]}, {"axis": "0.71 0.38 0.59", "force_constant_eV/Å²": 13.8, "own_wavenumber_cm⁻¹": 583, "quartiles_cm⁻¹": [480, 560, 700]}]}], "bonds_by_method_Å": {"mean from B#1 to N#2 and N#3": {"r²SCAN": 1.618, "HSE06": 1.621}}, "host_crystal": {"primitive_cell_Å": ["3.1839 0.0000 0.0000", "-1.5920 2.7574 0.0000", "0.0000 0.0000 5.1846"], "supercell_matrices": {"72 sites": [[-2, 1, 1], [2, -1, 1], [3, 3, 1]]}}, "run_times": ["r²SCAN relaxation, force constants and local modes, in VASP, in the small cell (71 atoms): 14,673 s on 16 vCPUs (AMD EPYC).", "HSE06 relaxation and displacements, in VASP, in the small cell (71 atoms): 4,794 s on 32 vCPUs (AMD EPYC).", "PBEsol relaxation and displacements, in VASP, in the small cell (71 atoms): 2,168 s on 16 vCPUs (Intel Xeon).", "RPBE relaxation and displacements, in VASP, in the small cell (71 atoms): 2,475 s on 16 vCPUs (AMD EPYC).", "r²SCAN single point at another spin, in VASP, in the small cell (71 atoms): 254 s on 16 vCPUs (AMD EPYC)."]}